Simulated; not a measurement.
{"formula": "RaHfTeO6", "space_group": "P-31c", "property": "orbital make-up of the electronic states", "method": {"name": "r²SCAN, with Löwdin's projections of the states", "program": "our DFT code", "known_error": "In our tests on 61 crystals, our DFT code and VASP agreed within 0.05 eV on a centre and 1 point on a share nine times in ten, but another choice of orbitals often changes a share by 10 to 60% of itself, and typically moves a centre by 0.1 eV, or by 0.3 for an early metal's d and 0.7 for a metal's p."}, "notes": ["Our DFT code projects the states on free atoms' orbitals, made orthogonal by Löwdin's method, and our own script averages over energy, so counts and shares are approximate.", "A shell's centre is the mean energy of the middle 80% of its filled states, over all its element's atoms, and its marks are the means around their 10% and 90% points. Its count includes its share of the bonds, so a formally empty shell has one too.", "What a shell has below the lowest energy that is counted, as in the 2s bands of N, O and F, is left out, so its count can be short.", "Energies are from the valence-band top, and states are counted down to −12 eV, or −17 for Te 5s. A shell may have gaps between its marks, so its centre is a mean and needn't be a level. Weight in a distant band can pull a mark far out, and the centre too.", "The shares of the highest filled and the lowest empty state are means over any states that are degenerate with them. Those within 0.3 eV can differ, since a flatter band nearby can outweigh that state.", "The rest of the states lies in shells that aren't named, such as most elements' outer s, or in no orbital, as between the atoms. Most metals' empty p shells aren't projected on, so their neighbours' counts and shares take in part of that weight.", "The empty d shell of Ra is projected on for the shares, and not for the counts.", "The d shell of Ra is wide enough to take in part of the neighbours' states, so its weight in the filled states can be too high.", "These states are calculated without spin–orbit coupling, which would split Hf 5d and Te 5p.", "The remaining notes are on the crystal's structure and ground state.", "Nearly all the compounds of Ra from which the hull is built are copies of like elements' compounds, so a missing competing phase is likelier than usual.", "The gap in r²SCAN is typically 20 to 30% too narrow, by our tests."], "structure": {"cell": {"a": 5.436, "c": 11.746}, "sites": [["Ra", "2b", 0, 0, 0], ["Hf", "2c", "1/3", "2/3", 0.25], ["Te", "2d", "2/3", "1/3", 0.25], ["O", "12i", 0.021, 0.4006, 0.6555]], "relaxed_in": "r²SCAN", "starting_structure": "a guess, made by putting other elements into another crystal's structure, with its cell estimated from like compounds, by learned potentials and a fit to DFT's volumes"}, "values": {"filled_shells": {"Hf 5d": {"electrons_per_atom": 1.7, "centre_eV": -2.74, "lower_mark_eV": -5.2, "upper_mark_eV": -1.1}, "Te 5s": {"electrons_per_atom": 0.7, "centre_eV": -8.71, "lower_mark_eV": -9.5, "upper_mark_eV": -7.6}, "Te 5p": {"electrons_per_atom": 1.2, "centre_eV": -4.8, "lower_mark_eV": -5.1, "upper_mark_eV": -4.0}, "O 2p": {"electrons_per_atom": 5.1, "centre_eV": -1.89, "lower_mark_eV": -5.0, "upper_mark_eV": -0.5}}, "shares_within_0.3_eV_of_the_valence_band_top_percent": {"O 2p": 95, "Ra 6d": 1, "Hf 5d": 1, "the rest": 4}, "shares_within_0.3_eV_of_the_conduction_band_bottom_percent": {"O 2p": 27, "Te 5s": 24, "Hf 5d": 21, "the rest": 28}, "shares_of_the_highest_filled_state_percent": {"O 2p": 94, "the rest": 6}, "shares_of_the_lowest_empty_state_percent": {"O 2p": 23, "Te 5s": 22, "Hf 5d": 18, "the rest": 36}}, "ground_state": {"method": "r²SCAN", "program": "our DFT code", "energy_above_hull_meV_per_atom": 0, "magnetic_order": "none"}, "run_times": {"this_property": ["Our DFT code, r²SCAN single point with density of states, 2 runs (18 atoms, 108 k-points, 720-point k-mesh for the density of states): 14 to 32 s each on 16 vCPUs.", "Of these, the runs added for the analysis of the shells (methods run: r²SCAN) used 8.5 vCPU-minutes.", "Of these, the runs added for the analysis of the band edges (methods run: r²SCAN) used 3.7 vCPU-minutes.", "A calculation may also rest on runs that weren't added for it."]}}